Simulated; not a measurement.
{"property": "nucleation of a metal on a surface: a small cluster, flat against heaped", "metal": "Rh", "atoms": 4, "substrate": "graphene", "series": ["Rh clusters on graphene, by the number of atoms", "Clusters of 4 atoms on graphene, by the metal", "Clusters of 4 Rh atoms, by the substrate"], "slab": "It's one free-standing layer. Its cell has 50 atoms.", "method": "Plane-wave PAW DFT in our DFT code, with a dipole correction, a 4×4 k-mesh and 0.05 eV of Gaussian smearing, from which the energies are extrapolated to none. r²SCAN+rVV10 (cutoff 450 eV) chose the structures. PBEsol (420 eV) and rev-vdW-DF2 (420 eV) relaxed those again wherever they give a value, with no wider search. Each of these has its own lattice constant. r²SCAN+rVV10 in VASP (600 eV) gives single points on r²SCAN+rVV10's structures, for which two starts of the spins were tried. In our DFT code each final energy had a search for lower electronic states with collinear spins, which doesn't try every magnetic order. There is no spin–orbit, zero-point or thermal term, and no vibrations were calculated. The free atom is in each method's lowest state, which needn't be the real atom's.", "search": "The learned potentials PET-MAD-S v1.6.0 and PET-OMat-S v1.0.0 (with D3) and a third one relaxed 450 random, grown and altered starts, and any that split or came within 4.3 Å of its periodic image was dropped. r²SCAN+rVV10 at 450 eV on a 2×2 k-mesh shifted off Γ began to relax 19 of their low structures, and went on with 6, of which 2 had the full settings. A potential also chose some of the relaxations' steps, but every structure here ends on DFT's own forces (at most 0.06 eV/Å, or 0.08 in the other relaxed methods).", "definitions": "A cluster is heaped if an atom sits on top of others, or stands over 1.2 Å above one and clearly further from the slab, so an upright one counts. Any other is called flat, and can be tilted, puckered or even three-dimensional. Either may be a saddle. One under which a bond of the slab has parted counts apart, as reacted. Reactions, alloying and defects weren't searched for. But for their difference, the energies are of the lower of flat and heaped, and a positive binding is a gain.", "known_errors": "This method missed our own marks against measurements. In r²SCAN+rVV10, dimers' binding on metals had a median error of 47% (0.09 eV; always guessing the measured median gives 34%), too strong in 6 of 14, with the right sign in 10 of 11 changes over 0.1 eV. Lone atoms' binding, nearly all on metals, had a median error of 26% (0.53 eV; always guessing the measured median gives 15%), too strong in 21 of 26, with the right sign in 48 of 62 changes over 0.1 eV. Whether the flat cluster of six is the lower gave the observed wetting in 50 of 59 pairs, and wrongly said 'wets' in 9 and 'does not wet' in 0, while guessing that metals alone are wetted gets 50. No nitride, silica or passivated face was among these. A search of twice the effort from another seed, on 25 random pairs of this sort, ended over 0.1 eV lower for 8 of 129 structures and as much higher for 1 (by at most 1.2 eV, or 11% of that one's binding against free atoms). It found 6 forms that the first hadn't, and missed 3. With a denser mesh (and a metal one layer thicker) or a wider sheet, the binding per atom of 12 clusters of four against free atoms moved by at most 0.09 eV (2%). Heaped less flat moved by at most 0.11 eV (10% of its mean size), but for one case whose new search missed the lowest heap, by 2.0 eV.", "energies_eV": {"heaped less flat, for the whole cluster (positive if flat is lower)": {"r²SCAN+rVV10": -0.73, "PBEsol": -0.72, "rev-vdW-DF2": -0.75, "r²SCAN+rVV10 in VASP": -0.73}, "binding per atom, against lone adatoms": {"r²SCAN+rVV10": 1.51, "PBEsol": 1.36, "rev-vdW-DF2": 1.39}, "binding of the last atom, against a lone adatom": {"r²SCAN+rVV10": 2.71, "PBEsol": 2.43, "rev-vdW-DF2": 2.46}, "energy per atom over the bulk metal": {"r²SCAN+rVV10": 2.87, "PBEsol": 2.97, "rev-vdW-DF2": 2.83}, "binding per atom, against free atoms": {"r²SCAN+rVV10": 2.92, "PBEsol": 3.7, "rev-vdW-DF2": 3.28, "r²SCAN+rVV10 in VASP": 2.93}, "binding against two clusters, of 2 and 2 atoms": {"r²SCAN+rVV10": 3.26, "PBEsol": 3.18, "rev-vdW-DF2": 3.03}}, "agreement_on_the_sign": {"heaped less flat, for the whole cluster (positive if flat is lower)": "all 3 methods agree", "binding per atom, against lone adatoms": "all 3 methods agree"}, "structures_in_r²SCAN+rVV10": {"surface_cell_ang": [[12.27, 0.0], [6.14, 10.63]], "flat": {"shape": "planar", "raised_atoms": 0, "distances_between_neighbours_ang": [2.54, 2.54, 2.54, 2.54, 2.64], "each_atom's_nearest_in_the_slab_ang": ["C 2.10, C 2.21", "C 2.24, C 2.24", "C 2.24, C 2.24", "C 2.10, C 2.21"], "heights_over_the_clean_slab's_highest_atom_but_H_ang": [2.26, 2.35, 2.35, 2.26], "largest_move_of_a_slab_atom_but_H_ang": 0.29, "bader_charge_e": 0.54, "atoms'_Hirshfeld_moments_muB": [1.2, 1.6, 1.6, 1.2], "moment_of_the_cell_muB": 6.0, "work_function_eV": 4.29, "binding_within_the_cluster_lifted_off_and_frozen_eV": 8.33, "binding_of_that_frozen_cluster_to_the_slab_eV": 2.61, "distance_to_its_periodic_image_ang": 8.8, "atoms_from_its_middle_ang": ["Rh 0.00 2.17 -0.04", "Rh 1.32 0.00 0.04", "Rh -1.32 0.00 0.04", "Rh 0.00 -2.17 -0.04"], "nearest_slab_atoms_ang": ["C 0.00 -1.44 -2.01", "C 0.00 1.44 -2.01", "C 0.00 2.86 -2.14", "C 0.00 -2.87 -2.14", "C 1.25 0.71 -2.08", "C 1.25 -0.71 -2.08", "C -1.25 0.71 -2.08", "C -1.25 -0.71 -2.08", "C -1.24 3.56 -2.26", "C 1.24 -3.56 -2.26", "C 1.24 3.56 -2.26", "C -1.24 -3.56 -2.26", "C 2.47 -1.43 -2.27", "C -2.47 1.42 -2.27", "C 2.47 1.42 -2.27", "C -2.47 -1.43 -2.27"]}, "heaped": {"shape": "three-dimensional", "raised_atoms": 1, "distances_between_neighbours_ang": [2.43, 2.43, 2.43, 2.66, 2.67, 2.67], "each_atom's_nearest_in_the_slab_ang": ["C 2.20, C 2.20", "C 2.20, C 2.20", "C 4.20", "C 2.20, C 2.20"], "heights_over_the_clean_slab's_highest_atom_but_H_ang": [2.24, 2.23, 4.12, 2.24], "largest_move_of_a_slab_atom_but_H_ang": 0.18, "bader_charge_e": 0.47, "atoms'_Hirshfeld_moments_muB": [1.3, 1.3, 1.8, 1.3], "moment_of_the_cell_muB": 6.0, "work_function_eV": 4.17, "binding_within_the_cluster_lifted_off_and_frozen_eV": 9.08, "binding_of_that_frozen_cluster_to_the_slab_eV": 2.59, "distance_to_its_periodic_image_ang": 10.1, "atoms_from_its_middle_ang": ["Rh -0.77 1.33 -0.47", "Rh 1.54 0.00 -0.48", "Rh 0.01 0.00 1.41", "Rh -0.77 -1.33 -0.47"], "nearest_slab_atoms_ang": ["C -0.02 -1.44 -2.53", "C -0.02 1.44 -2.53", "C 1.23 -0.72 -2.54", "C -1.26 -0.72 -2.53", "C -1.26 0.72 -2.53", "C 1.23 0.72 -2.54", "C 2.45 -1.43 -2.66", "C 2.45 1.43 -2.66", "C -0.02 2.86 -2.65", "C -0.02 -2.86 -2.65", "C -2.49 -1.43 -2.65", "C -2.49 1.43 -2.65", "C 3.67 -0.71 -2.72", "C 3.67 0.71 -2.72", "C -1.25 3.55 -2.71", "C -1.25 -3.55 -2.71", "C -2.48 2.84 -2.71", "C -2.48 -2.84 -2.71"]}}, "lone_adatom": {"binding_against_the_free_atom_eV": {"r²SCAN+rVV10": 1.4, "PBEsol": 2.34, "rev-vdW-DF2": 1.89}, "in_r²SCAN+rVV10": {"each_atom's_nearest_in_the_slab_ang": ["C 2.28, C 2.29, C 2.29, C 2.29, C 2.31, C 2.31"], "heights_over_the_clean_slab's_highest_atom_but_H_ang": [1.8], "largest_move_of_a_slab_atom_but_H_ang": 0.02, "bader_charge_e": 0.33, "atoms'_Hirshfeld_moments_muB": [0.9], "moment_of_the_cell_muB": 1.0, "work_function_eV": 3.8}}, "free_atom's_unpaired_electrons": {"r²SCAN+rVV10": 3.0, "PBEsol": 3.0, "rev-vdW-DF2": 3.0, "r²SCAN+rVV10 in VASP": 3.0}, "bulk_metal_cohesive_energy_eV": {"r²SCAN+rVV10": 5.79, "PBEsol": 6.68, "rev-vdW-DF2": 6.11}, "clean_slab_in_r²SCAN+rVV10": {"work_function_eV": 4.27}, "other_runs": "Those of the lone adatom, the clean slab and the other references are in this pair's record of two atoms, and each smaller cluster's in its own.", "run_times": ["relaxations with a learned potential, and not DFT, 5 runs (54 atoms): 1 to 12 s each on one shared H100.", "search for a cluster's structures on the learned potential PET-MAD-S v1.6.0 (54 atoms): 190 s on 8 vCPUs (Intel Xeon).", "search for a cluster's structures on the learned potential PET-OMat-S v1.0.0 (54 atoms): 279 s on 8 vCPUs (AMD EPYC).", "r²SCAN+rVV10 points of a first look at a cluster, in our DFT code, 9 runs (54 atoms): 74 to 330 s each on 8 vCPUs (AMD EPYC, Intel Xeon).", "r²SCAN+rVV10 points of a first look at a cluster (first steps chosen on PET-MAD-S v1.6.0, corrected to them), in our DFT code, 7 runs (54 atoms): 94 to 336 s each on 8 vCPUs (AMD EPYC, Intel Xeon).", "r²SCAN+rVV10 points of a first look at a cluster (first steps chosen on PET-OMat-S v1.0.0, corrected to them), in our DFT code, 3 runs (54 atoms): 187 to 277 s each on 8 vCPUs (Intel Xeon).", "r²SCAN+rVV10 points that relax a cluster, in our DFT code, 3 runs (54 atoms): 73 to 422 s each on 8 vCPUs (AMD EPYC, Intel Xeon).", "r²SCAN+rVV10 points that relax a cluster (first steps chosen on PET-MAD-S v1.6.0, corrected to them), in our DFT code, 2 runs (54 atoms): 80 to 216 s each on 8 vCPUs (Intel Xeon).", "r²SCAN+rVV10 points that relax a cluster (first steps chosen on PET-OMat-S v1.0.0, corrected to them), in our DFT code (54 atoms): 240 s on 8 vCPUs (Intel Xeon).", "r²SCAN+rVV10 points that relax a cluster, with the search for lower states, in our DFT code (54 atoms): 174 s on 16 vCPUs (AMD EPYC).", "r²SCAN+rVV10 points that relax a cluster, with the search for lower states (first steps chosen on PET-MAD-S v1.6.0, corrected to them), in our DFT code (54 atoms): 282 s on 16 vCPUs (AMD EPYC).", "PBEsol points that relax a cluster, with the search for lower states, in our DFT code (54 atoms): 296 s on 16 vCPUs (Intel Xeon).", "rev-vdW-DF2 points that relax a cluster, with the search for lower states, in our DFT code (54 atoms): 326 s on 16 vCPUs (AMD EPYC).", "r²SCAN+rVV10 single points of a cluster lifted off its slab, with the search for lower states, in our DFT code, 2 runs (4 atoms): 211 to 297 s each on 8 vCPUs (AMD EPYC, Intel Xeon).", "PBEsol points that relax a cluster, with the search for lower states (first steps chosen on PET-MAD-S v1.6.0, corrected to them), in our DFT code (54 atoms): 159 s on 16 vCPUs (AMD EPYC).", "rev-vdW-DF2 points that relax a cluster, with the search for lower states (first steps chosen on PET-MAD-S v1.6.0, corrected to them), in our DFT code (54 atoms): 144 s on 16 vCPUs (AMD EPYC)."]}